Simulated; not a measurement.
{"series": "Adsorption of HfCl4 on metals with adsorbed O", "what_changes": "the metal, with its usual cover of O", "about": "These values are gathered from the members' own records, and the series may have further members that aren't given here. A pair of members is compared in the methods that have both. The methods disagree on it if two put it in opposite orders, each by more than any stated margin, and it's otherwise too close to tell if one is within that margin. Signs are counted likewise. A percentage is null where the mean size is within the margin. Agreement between methods doesn't show that they're right.", "quantities": [{"quantity": "adsorption energy, in eV", "methods_and_checks": ["Plane-wave PAW DFT, with one adsorbate in a periodic slab's cell. A learned potential proposed the poses, r²SCAN+rVV10 relaxed the best, and the other functionals took its lowest structure, which they relaxed again on metals and left as it was elsewhere, so another form may be lower in them. Each value is for the lowest structure found in which the adsorbate stays whole, counted from the clean slab and the free adsorbate, and is negative for binding. A member that reacted in every start, or in effect in its lowest structure, is missing. Reactions weren't searched for and no barrier was calculated, so a member with no remark on a lower product may be only metastable too. Members can also differ in their cell, as each one's coverage shows, and unlike surfaces in their slab's thickness and in how fully they're ended."], "members": [{"member": "Mo(110), with half a layer of O in threefold hollows (2×1)", "note": "0.9 per nm²; Hf bonded to the surface's O at 2.16 Å; the search also met a lower product of a reaction, at -2.80 eV in r²SCAN+rVV10; its class is unchecked against measurements", "r²SCAN+rVV10": -2.45, "rev-vdW-DF2": -2.06, "vdW-DF2": -1.59}, {"member": "Ru(0001), with a quarter layer of O in hcp hollows (2×2)", "note": "1.0 per nm²; Hf bonded to the surface's O at 2.01 Å; its class is unchecked against measurements", "r²SCAN+rVV10": -2.81, "rev-vdW-DF2": -2.34, "vdW-DF2": -1.65}, {"member": "W(110), with half a layer of O in threefold hollows (2×1)", "note": "0.9 per nm²; Hf bonded to the surface's O at 2.08 Å, with 1 Hf–Cl bond much stretched; the search also met a lower product of a reaction, at -2.46 eV in r²SCAN+rVV10; its class is unchecked against measurements; its own record has a doubt", "r²SCAN+rVV10": -2.18, "rev-vdW-DF2": -1.79, "vdW-DF2": -1.0}, {"member": "Ir(111), with a quarter layer of O in fcc hollows (2×2)", "note": "1.0 per nm²; Hf bonded to the surface's O at 2.12 Å; its class is unchecked against measurements", "r²SCAN+rVV10": -2.52, "rev-vdW-DF2": -2.06, "vdW-DF2": -1.27}, {"member": "Pt(111), with a quarter layer of O in fcc hollows (2×2)", "note": "0.9 per nm²; Hf bonded to the surface's O at 1.87 Å, with 2 Pt–O bonds of the slab opened; its class is unchecked against measurements", "r²SCAN+rVV10": -2.08, "rev-vdW-DF2": -1.69, "vdW-DF2": -1.01}], "agreement": {"margin": 0.05, "all methods": {"on_each_member's_sign": {"agree": 5, "disagree": 0}, "on_each_pair's_order": {"agree": 8, "disagree": 1, "too_close_to_tell": 1}}, "rev-vdW-DF2 against r²SCAN+rVV10": {"on_each_member's_sign": {"agree": 5, "disagree": 0}, "on_each_pair's_order": {"agree": 9, "disagree": 0, "too_close_to_tell": 1}, "mean_difference": 0.42, "mean_absolute_difference_as_percent_of_the_mean_size": 17.4, "mean_absolute_difference_in_changes_between_members_as_percent_of_their_mean_size": 12.8}, "vdW-DF2 against r²SCAN+rVV10": {"on_each_member's_sign": {"agree": 5, "disagree": 0}, "on_each_pair's_order": {"agree": 8, "disagree": 1, "too_close_to_tell": 1}, "mean_difference": 1.1, "mean_absolute_difference_as_percent_of_the_mean_size": 45.8, "mean_absolute_difference_in_changes_between_members_as_percent_of_their_mean_size": 49.4}}}]}